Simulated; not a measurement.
{"film": "amorphous InGaZnO₄", "defect": "one Cl in place of an O", "series": "Cl atoms in place of O in amorphous InGaZnO₄, from site to site", "method": "Plane-wave PAW DFT in our DFT code, at the one k-point (¼, ¼, ¼) and at the film's own fixed lattice. r²SCAN found the structures, with the middle of a smooth cutoff at 330 eV in the searches and then at 540 eV. HSE06, DD-PBE0 and HISS are single points at those structures, at 510 eV. DD-PBE0 has 1/ε∞ = 0.276 of exact exchange, by the film's calculated ε∞, and HISS is a double range-separated hybrid. An even number of electrons was relaxed without spin, and then tested for a lower magnetic state in r²SCAN, but not in the hybrids. \"HSE06, relaxed\" is no single point, but has each structure converged again in HSE06. At each charge DFT relaxed starting structures about the site. Where a first round of those gave a form of the wanted sort, with an even number of electrons, a learned potential proposed more. The lowest form of that sort was taken, which needn't be the lowest in the cell. Where hops were searched, it then settled, step by step, into any lower minimum that it reaches with its charge kept, either over less than 0.2 eV or, if that minimum is no hop away, by a way no higher than its lowest hop. The film wasn't annealed about it. At +1 it's the ion Cl⁻ at the chosen O's site, or within 2.5 Å of it. At −1, r²SCAN searched for a form that traps two further electrons on metals, of which one lies within 4.2 Å of that site or of the ion. Where there is none, or the level (+1/−1) lies over the conduction edge, it's a shallow donor as far as this search shows, and any such trap is at most metastable. Its starts had the ion at or beside its site, so that form and level are for an ion that has had no time to diffuse away. Parting into a neutral vacancy and a distant ion is often lower, and is estimated apart, where both were calculated. That adds the vacancy's formation energy to that of the added ion that is its cell's lowest in r²SCAN, with no interaction or barrier. Charge 0 wasn't searched, since all three traps of one electron that we tested gave it to the band in a larger cell. A hop moves the defect by over 1.5 Å, or changes which anions are bonded to each other. It keeps its charge all the way, and in r²SCAN has a barrier back of at least 0.15 eV. Ways on which the charge leaves for a band weren't aimed at, and don't count. A move of under 2.5 Å counts only if the ion both loses a metal and gains one. Changing places with an O was hardly searched. A hop may only cross the void that it's in, and leaving that can take several times as much, so the lowest doesn't show how mobile it is. Its hops were aimed at places between the film's atoms. Most leave its own site vacant, though an O may move in. Those by way of a second vacancy, which may be far lower, weren't searched. A hop's barrier is r²SCAN's highest saddle over the start, with no zero-point energy or correction for images. Where it has several, those within 0.1 eV of that one were tested too, and some lower ones, as where its prefactor is large. Its rate adds the waiting time over any of them that lengthens the wait by a quarter or more in some method. An untested one may still be the slowest. A rate is along that one way, and counts no time in any minimum but the start. A hop's end may fall further. A single hop may be undone, so these aren't the activation energies of diffusion. Climbing-image nudged elastic bands (NEBs) ran towards the likeliest neighbouring minima. A saddle was sought at each hump, and any that converged was relaxed down both sides, until saddles, or NEBs with no hump, joined the two ends, or a few rounds had run. The lowest hops found are given, with each sort of end in turn. Rates are from harmonic transition-state theory with quantum modes and no thermal expansion, times Skodje and Truhlar's tunnelling factor for a parabolic barrier. A prefactor is one saddle's rate divided by exp(−barrier/kT), so it includes the zero-point energy, which the barrier leaves out. Every method's rate has r²SCAN's prefactor, in which any other mode within 15 cm⁻¹ of zero counts as 15. The modes are the whole cell's, at the lower cutoff. Structures and charges are r²SCAN's. A way that was still unjoined after a few rounds of NEBs was dropped, unless those put it under every joined hop, in which case more were run. In, Ga and Zn count as bonded to O, F or N within 2.65, 2.35 and 2.5 Å, and to Cl within 0.35 more. Two anions are bonded within 2.1 Å, or 2.3 with Cl. A metal's count of O leaves out an added O₂. Its bond to O is broken or made if it passes that length by 0.15 Å on both sides.", "film's_making": "The film is modelled by 8 cubic, periodic and stoichiometric cells of 168 atoms, with no surface and no hydrogen of their own. A learned potential cooled each from a melt, at 10 K/ps from 1,900 to 700 K, at no pressure. r²SCAN relaxed the cells to zero pressure, though a cube keeps a shear stress of about 1 GPa, and aged them: it put a vacancy (neutral, and +2) or a proton at each O, or a hydride beside each metal atom, relaxed, undid that and relaxed again, and kept any form that was over 0.04 eV lower with no O–O or metal–metal bond. A wider search can still find lower ones. A sputtered or ALD film isn't made so, and its structure may differ.", "known_errors": "At 14 sites of seven such defects in two compositions, r²SCAN's search was repeated with about twice the starts and paths. Two, of F and Cl in an O's place, found lower starts and hadn't ended. Of the others' 14 lowest barriers, eight stayed within 0.05 eV, and six fell, by 3 to 23%, so a lower hop is often missed. Converged again in cells four times as large, in r²SCAN at the lower cutoff, 13 barriers moved by 0.06 eV (root mean square; 4% of their mean), and one of them by about 20%. Another, which moves 26 atoms, didn't converge there. At the same structures, 94 r²SCAN barriers, none of them O₂'s, differed in VASP by 0.05 eV (root mean square; 4% of their mean), and the oxide ion's by 9%. Against the RPA at the same structures, 131 barriers of F, Cl, N₂ and the oxide ion differed by 8% in r²SCAN, 4% in HSE06, 5% in DD-PBE0 and 14% in HISS (root mean squares, over their mean of 1.3 eV). These defects' prefactors weren't tested, and nor was the harmonic approximation.", "lab_check": "We know of no measured barrier or rate that is surely this defect's, so these values are unchecked.", "cell": {"atoms": "In24 Ga24 Zn24 O96", "side_Å": 12.85, "film's_density_g/cm³": 5.84}, "site": "cell 7, site 117 (InGaZn), an O that was chosen at random, apart from its cell's others", "charges": [{"charge": "+1", "start": {"it_is": "a chloride ion", "its_anions": [{"atom": "Cl", "its_metals_(and_how_many_O_each_has)": "Ga at 2.25 Å (3 O), Zn at 2.64 Å (4 O), Zn at 2.68 Å (4 O), In at 2.71 Å (5 O)", "Bader_charge_e": -0.65}]}, "search": "18 relaxations at neighbouring places, 14 NEBs and 14 saddles, some of which may be the same", "hops": [{"hop": "Cl moves to another place", "its_move_Å": 2.73, "its_metals": {"kept": "Zn2", "lost": "InGa", "gained": "GaZn"}, "from_its_site_at_the_start_and_the_end_Å": [0.3, 2.8], "an_O_ends_within_1_Å_of_where_it_was": false, "saddles_on_the_way": 6, "film's_change": {"furthest_move": "O by 3.05 Å", "move_over_0.5_Å": "4 O, 1 Cl and 3 Zn", "bonds_broken": "2 In–O, 2 Ga–O and 3 Zn–O", "bonds_made": "1 In–O, 4 Ga–O and 1 Zn–O"}, "saddle": {"its_unstable_mode_moves_most": "Cl", "its_anions": [{"atom": "Cl", "its_metals_(and_how_many_O_each_has)": "Zn at 2.21 Å (3 O), Zn at 2.42 Å (4 O), Ga at 2.64 Å (4 O)", "Bader_charge_e": -0.68}], "atoms_within_3.5_Å_of_the_moving_Cl_xyz": "Cl 0.00 0.00 0.00; Zn 1.24 1.71 -0.66; Zn -2.15 -1.04 -0.40; Ga 0.40 -2.60 -0.18; O -2.40 -0.21 1.33; O 2.13 -1.89 0.22; O -0.14 -2.60 1.58; O 1.03 1.51 -2.50; O -1.19 -2.58 -1.29; Ga -1.74 1.00 2.53; O 1.96 2.61 0.77", "imaginary_wavenumber_cm⁻¹": 66}, "end": {"it_is": "a chloride ion", "its_anions": [{"atom": "Cl", "its_metals_(and_how_many_O_each_has)": "Zn at 2.36 Å (3 O), Ga at 2.38 Å (4 O), Zn at 2.47 Å (4 O), Zn at 2.51 Å (5 O)", "Bader_charge_e": -0.64}]}, "end_over_the_start_eV": {"r²SCAN": 1.29, "HSE06": 1.28, "DD-PBE0": 1.3, "HISS": 1.39, "HSE06, relaxed": 1.32}, "barrier_eV": {"r²SCAN": 1.66, "HSE06": 1.72, "DD-PBE0": 1.76, "HISS": 1.93, "HSE06, relaxed": 1.76}, "barrier's_range_across_methods": {"eV": 0.27, "percent_of_their_mean": 15}, "zero-point_change_eV": -0.03, "other_saddles_that_slow_it": [{"over_r²SCAN's_highest_eV": {"r²SCAN": -0.08, "HSE06": -0.09, "DD-PBE0": -0.09, "HISS": -0.1}, "imaginary_wavenumber_cm⁻¹": 50, "zero-point_change_eV": -0.02, "prefactor_THz": {"100 °C": 5.5, "250 °C": 5.2, "400 °C": 5.0}}], "rates": {"100 °C": {"prefactor_THz": 6.0, "log10_of_the_rate_per_second": {"r²SCAN": -9.7, "HSE06": -10.5, "DD-PBE0": -11.0, "HISS": -13.3, "HSE06, relaxed": -11.0}, "range_in_decades": 3.6}, "250 °C": {"prefactor_THz": 5.3, "log10_of_the_rate_per_second": {"r²SCAN": -3.4, "HSE06": -3.9, "DD-PBE0": -4.2, "HISS": -5.9, "HSE06, relaxed": -4.3}, "range_in_decades": 2.5}, "400 °C": {"prefactor_THz": 5.1, "log10_of_the_rate_per_second": {"r²SCAN": 0.2, "HSE06": -0.3, "DD-PBE0": -0.5, "HISS": -1.8, "HSE06, relaxed": -0.5}, "range_in_decades": 2.0}}, "notes": ["Its rates count the other saddle given too, while the barrier and the prefactor beside them are those of r²SCAN's highest alone. A height over it is from single points at both saddles, as the search left them, with spin tested only at a narrow gap. Relaxed HSE06 takes HSE06's."]}], "barriers_of_the_other_hops_that_were_found,_in_r²SCAN_at_the_lower_cutoff_eV": [3.17]}], "note_on_the_runs": "A run of rough relaxations has up to four, with the time of all and the steps of the longest.", "run_times": ["rough r²SCAN relaxations of a search, in our DFT code, 5 runs (168 atoms): 612 to 1,517 s each on 4 vCPUs (AMD EPYC, Intel Xeon).", "rough r²SCAN bands, with their saddles and descents, in our DFT code, 12 runs (168 atoms): 326 to 6,643 s each on 4 vCPUs (AMD EPYC, AMD EPYC 9755, Intel Xeon).", "rough r²SCAN bands, with their saddles and descents, in our DFT code, 2 runs (168 atoms): 474 to 741 s each on 8 vCPUs (AMD EPYC, Intel Xeon).", "r²SCAN saddle search and single point, in our DFT code (168 atoms): 318 s on 8 vCPUs (AMD EPYC).", "single points in HSE06, DD-PBE0, HISS, with the search for lower states, in our DFT code, 2 runs (168 atoms): 43 to 75 s each on one H100.", "HSE06 saddle search and single point, in our DFT code (168 atoms): 37 s on one H100.", "r²SCAN relaxation and single point, in our DFT code (168 atoms): 270 s on 8 vCPUs (AMD EPYC).", "HSE06 relaxation and single point, in our DFT code (168 atoms): 34 s on one H100.", "the whole cell's rough r²SCAN force constants, by finite differences, in our DFT code, 3 runs (168 atoms): 163 to 237 s each on one H100.", "single points in r²SCAN, HSE06, DD-PBE0, HISS, with the search for lower states, in our DFT code, 2 runs (168 atoms): 43 to 58 s each on one H100."]}